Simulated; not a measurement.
{"material": "P6₃/mmc AuSn(10-10) on F-43m CdS(110)", "family": "metals on semiconductors and insulators", "design": {"substrate": "CdS F-43m", "film": "AuSn", "fit": 1}, "method": "One abrupt interface between two stoichiometric slabs in vacuum, at 0 K, with the film strained to the substrate. Indices are on the axes of each space group's standard setting. Each crystal was relaxed beforehand in r²SCAN+rVV10 in VASP. The learned potential PET-MAD ranked its faces and endings, and with D3 chose the arrangement, and but for magnetic metals and some other magnets set the film's thinning and inner displacements and each slab's far face, which DFT holds as they are. r²SCAN+rVV10 in our DFT code (PAW, 480 eV, dipole correction) relaxed up to 6 Å on each side of the interface, and the same atoms of each slab alone, for up to three pairs of endings. The values are those of the pair with the highest work of separation less the cost of its two cuts, which is the potential's less what the bare slabs gain in DFT. Band edges are those of the unstrained bulk crystals in HSE06, plus any spin–orbit shift from r²SCAN in VASP, lined up by the atoms' potentials in each slab's middle, and followed to the interface along any field there.", "check_against_measurements": {"summary": "The barriers were compared with published measurements on 249 pairs, whatever face was measured and with a pair's two barriers related by its measured gap, and were 0.45 eV off for electrons and 0.53 for holes (root mean square), with the largest misses on wide gaps. Their differences between two substrates under one metal beat predicting none, though for electrons only narrowly without the gaps of over 5 eV, but those between two metals on one substrate didn't: they were 0.44 eV off against 0.38, though 70% of those measured at 0.2 eV or more had the right sign. The works were compared with those of 62 pairs, mostly from liquid drops on ceramics or glass and then raised by 28% (the median by which the solid metals' calculated surface energies exceed their liquids' measured surface tensions), and were 0.76 J/m² too high on average, most of all on nitrides, SiC and diamond, and their differences were worse than predicting none (1.04 against 0.54 J/m²). The dipole is unchecked. Where two metals' barriers were calculated to differ by 0.65 eV or more, the measured difference was typically a third of that, so a ranking of metals is the calculation's, and may not hold in real contacts. The 25 electron barriers that were calculated at 0.6 eV or less, with 1.5 eV or more for holes, were 0.5 eV too low on average. About a fifth of the library was added after this comparison: most of its magnets, ordered alloys and semimetals, every crystal of over 24 atoms, and those with Pr, Nd or a noble gas. Eleven electron barriers with those metals, seven of them Cr's, were then 0.77 eV off, or 0.43 without Cr on BN, which was 2.2 eV too low. Three more were stopped unfinished.", "properties": {"electron barrier": {"bar": "missed, with an error in a change of substrate of 0.63 eV, against a bar of 0.40 and 1.31 for predicting no change", "least_change_taken_as_resolved": "0.65 eV"}, "hole barrier": {"bar": "missed, with an error in a change of substrate of 0.80 eV, against a bar of 0.40 and 1.71 for predicting no change", "least_change_taken_as_resolved": "0.8 eV"}}, "failed": {"a barrier's change between two metals on one substrate": "an error of 0.44 eV, against a bar of 0.40 and 0.38 for predicting no change", "work of separation": "an error in a change of 1.04 J/m², against a bar of 0.45 and 0.54 for predicting no change"}}, "known_limit": "Against measurements of liquid metals on crystals with a gap, this method's works of separation did worse than predicting no change. They are those of ideal, clean faces, and can be many times the measured ones, above all on diamond, SiC and nitrides. Our DFT code often warns that a k-mesh, which is shifted off Γ, lacks the crystal's symmetry. For 107 bulk crystals with that warning, the HSE06 gaps were within 0.1 eV of VASP's. Its effect on the slabs is untested.", "warnings": ["Nothing tests how far the two crystals would react in time, or whether this interface could be grown. Other faces, endings or oxygen contents can give very different values."], "substrate": {"formula": "CdS", "space_group": "F-43m", "lattice_lengths_A": [5.862, 5.862, 5.862], "face": "(110)", "cells_in_the_ending": 1, "outer_planes_before_relaxing": "CdS, CdS at 2.1 Å", "on_the_relaxed_bare_face": "each element's outermost atom lies at a depth of 0.0 Å for S and 0.7 Å for Cd", "hse06_gap_eV": 2.11, "r2scan_rvv10_gap_without_spin_orbit_coupling_eV": 1.5, "spin_orbit_coupling_included": true, "bare_ionisation_energy_eV": 6.69, "bare_electron_affinity_eV": 4.58}, "film": {"formula": "AuSn", "space_group": "P6_3/mmc", "lattice_lengths_A": [4.334, 4.334, 5.586], "face": "(10-10)", "cells_in_the_ending": 1, "outer_planes_before_relaxing": "Sn, Au₂ at 1.3 Å, Sn at 2.5 Å", "on_the_relaxed_bare_face": "each element's outermost atom lies at a depth of 0.0 Å for Sn and 1.2 Å for Au", "note": "The lattice lengths are the unstrained crystal's, and the bare levels the strained film's.", "bare_work_function_eV": 4.42}, "fit": "1 cell of AuSn(10-10) on 1 of CdS(110), with [1-210] along [1-10], in 24.3 Å² and 38 atoms; the film is strained by +5.0% and −4.4% in the plane and +0.3% along its normal", "values": {"electron_barrier_eV": 0.41, "hole_barrier_eV": 1.7, "work_of_separation_J_per_m2": 0.96, "shortest_distance_across_A": 2.53, "interface_dipole_eV": -0.57}, "standard_errors": {}, "definitions": {"electron_barrier_eV": "The substrate's conduction edge less the Fermi level.", "hole_barrier_eV": "The Fermi level less the substrate's valence edge.", "work_of_separation_J_per_m2": "The energy to part the interface into two relaxed slabs, with the film still strained.", "shortest_distance_across_A": "The shortest distance between an atom of the substrate and one of the film.", "interface_dipole_eV": "How far joining raises the film's levels against the substrate's, from where a common vacuum level puts them."}, "search": ["the learned potential PET-MAD, with D3's dispersion, relaxed 32 placings, and has a work of separation of 1.10 J/m² for this one", "CdS ends, before relaxing and in one cell of its face, in CdS, CdS at 2.1 Å", "AuSn ends, before relaxing and in one cell of its face, in Sn, Au₂ at 1.3 Å, Sn at 2.5 Å"], "other_endings": [], "bonding": "shortest distance across 2.53 Å (Sn–S, the film's atom first); contacts within 1.17 times their covalent radii and 0.7 Å of both atoms' shortest: Sn–S 4.1 per nm² at 2.53 Å, Au–Cd 8.2 per nm² at 2.75–3.21 Å", "structure": {"cell_A": [[4.145, 0.0, 0.0], [0.0, 5.862, 0.0], [0.0, 0.0, 50.4]], "symbols": "Cd S Cd S Cd S Cd S Cd S Cd S Cd S Cd S Cd S Cd S Cd S Sn Au Au Sn Sn Au Au Sn Sn Au Au Sn Sn Au Au Sn", "substrate_atoms": 22, "positions_from_the_learned_potential_A": [[0.01, 0.44, 7.83], [2.08, 1.59, 7.18], [2.08, 2.96, 9.27], [0.01, 4.42, 9.44], [0.0, 0.05, 11.51], [2.08, 1.51, 11.41], [2.07, 2.93, 13.52], [0.0, 4.4, 13.52], [0.0, 0.0, 15.59], [2.07, 1.47, 15.59], [2.07, 2.93, 17.66], [0.0, 4.4, 17.66], [0.0, 0.0, 19.74], [2.07, 1.47, 19.74], [2.07, 2.93, 21.81], [0.0, 4.4, 21.81], [4.13, 5.83, 23.9], [2.06, 1.43, 23.84], [2.06, 2.98, 25.8], [4.13, 4.4, 26.01], [4.12, 5.65, 28.28], [2.05, 1.31, 27.75], [4.11, 5.76, 43.22], [2.04, 1.38, 42.02], [2.03, 4.27, 42.01], [4.11, 2.82, 40.84], [2.03, 5.75, 39.59], [4.11, 1.36, 38.36], [4.1, 4.29, 38.36], [2.03, 2.82, 37.06], [4.1, 5.75, 35.9], [2.03, 1.32, 34.55], [2.03, 4.25, 34.68], [4.11, 2.87, 33.35], [2.04, 5.53, 32.17], [4.11, 1.18, 31.13], [4.11, 4.21, 30.63], [2.04, 2.6, 29.89]], "relaxed_positions_A": [[0.01, 0.44, 7.83], [2.08, 1.59, 7.18], [2.08, 2.96, 9.27], [0.01, 4.42, 9.44], [0.0, 0.05, 11.51], [2.08, 1.51, 11.41], [2.07, 2.93, 13.52], [0.0, 4.4, 13.52], [0.0, 0.0, 15.59], [2.07, 1.47, 15.59], [2.07, 2.93, 17.66], [0.0, 4.4, 17.66], [0.0, 0.0, 19.74], [2.07, 1.47, 19.74], [2.07, 2.93, 21.81], [0.0, 4.4, 21.81], [4.14, 5.81, 23.93], [2.06, 1.4, 23.82], [2.06, 2.91, 25.83], [4.13, 4.33, 26.0], [4.12, 5.57, 28.29], [2.05, 1.22, 27.75], [4.11, 5.84, 43.26], [2.04, 1.46, 42.05], [2.04, 4.36, 42.05], [4.11, 2.91, 40.87], [2.04, 5.84, 39.62], [4.11, 1.44, 38.4], [4.11, 4.37, 38.4], [2.04, 2.91, 37.09], [4.11, 5.84, 35.93], [2.04, 1.4, 34.56], [2.04, 4.34, 34.7], [4.11, 2.91, 33.37], [2.04, 5.63, 32.19], [4.11, 1.24, 31.11], [4.11, 4.25, 30.7], [2.04, 2.66, 29.82]], "largest_force_eV_per_A": 0.043}, "run_times": ["structure search with the learned potential PET-MAD and D3 (38 atoms): 82 s on 16 vCPUs (AMD EPYC).", "r²SCAN+rVV10 potentials and edges of a bulk crystal in our DFT code (2 atoms): 13 s on 16 vCPUs (Intel Xeon).", "HSE06 band edges of a bulk crystal in our DFT code (2 atoms): 7 s on 16 vCPUs (Intel Xeon).", "r²SCAN+rVV10 relaxation of a slab in our DFT code, 3 runs (16 to 38 atoms): 25 to 124 s each on 16 vCPUs (Intel Xeon).", "r²SCAN+rVV10 single point of a slab in our DFT code, 3 runs (16 to 38 atoms): 24 to 107 s each on 16 vCPUs (AMD EPYC, Intel Xeon)."]}